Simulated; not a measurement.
{"material": "P-3m1 GeSb₄Te₇(0001) on Cm ScAl₃N₄(010) [wurtzite (11-20)]", "family": "junctions of semiconductors and insulators", "design": {"substrate": "ScAl3N4", "film": "GeSb4Te7", "fit": 1}, "method": "Our DFT code. r²SCAN+rVV10 with PAW at 480 eV and a dipole correction, on two stoichiometric slabs that meet at one interface, in vacuum. A metal's slab is about 12 Å thick, and another's about 18 to 22 Å, or less in the densest crystals. The learned potential PET-MAD, with D3, thins the strained film, relaxes each slab's far face, and searches the placings of a few stored endings. It moves a magnetic metal, and some other magnets, only as a whole, and those thin as a usual metal does. For up to three pairs of endings, DFT then relaxes up to 6 Å on each side of the interface, with the rest of the film rigid, and the same atoms of each slab alone. The values are those of the pair with the highest work of separation less the cost of its two cuts, which is the potential's less what the bare slabs gain in DFT. Band edges are the unstrained bulk crystals' in HSE06, plus spin–orbit shifts from r²SCAN in VASP where an element is as heavy as Cu (in a magnet, only with Se, Br, Te or I). They are lined up by the atoms' potentials in each slab's middle, and followed to the interface along any field there. Where a metal's carriers enter r²SCAN's own bands, they are read just behind the relaxed atoms. The crystals were relaxed once beforehand in VASP's r²SCAN+rVV10, and PET-MAD ranked their faces.", "check_against_measurements": {"summary": "The valence offsets were compared with published measurements on 103 pairs, whatever face was measured, and the conduction offsets on 40, many of them derived from measured gaps. They were 0.91 and 0.93 eV off (root mean square). Half of the valence offsets were within 0.38 eV, but 19 missed by over 1 eV, and the worst by 3.9 eV. Sorted afterwards, those with a face that is said to be made neutral by a partly filled plane, or with a warning of a field, did no better than predicting no change, and those with a gap of over 6 eV were about 1.2 eV off. The work and the dipole are unchecked. About a fifth of the library was added after this comparison: most of its magnets, ordered alloys and semimetals, every crystal of over 24 atoms, and those with Pr, Nd or a noble gas.", "properties": {"valence offset": {"bar": "missed, with a mean error in a change of 0.92 eV, against a bar of 0.35 and 1.76 for predicting no change", "least_change_taken_as_resolved": "0.95 eV"}, "conduction offset": {"bar": "missed, with a mean error in a change of 0.70 eV, against a bar of 0.35 and 1.42 for predicting no change", "least_change_taken_as_resolved": "0.95 eV"}}}, "known_limit": "Our DFT code often warns that a k-mesh, which is shifted off Γ, lacks the crystal's symmetry. For 107 bulk crystals with that warning, the HSE06 gaps were within 0.1 eV of VASP's. Its effect on the slabs is untested.", "no_result": "The band edges of bulk GeSb₄Te₇ couldn't be calculated, so no DFT was run on the interface. The electrons did not reach self-consistency.", "run_times": ["r²SCAN+rVV10 potentials and edges of a bulk crystal in our DFT code, 2 runs (8 to 12 atoms): 4 to 17 s each on 16 vCPUs (AMD EPYC).", "HSE06 band edges of a bulk crystal in our DFT code, 2 runs (8 to 12 atoms): 8 to 36 s each on 16 vCPUs (AMD EPYC).", "a step, with no result: 393 s on 16 vCPUs (AMD EPYC).", "structure search with the learned potential PET-MAD and D3 (276 atoms): 829 s on 16 vCPUs (AMD EPYC)."]}